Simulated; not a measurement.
{"formula": "Cu6Ge5", "space_group": "C2/c", "property": "plasma frequency and Fermi velocity", "method": {"name": "r²SCAN", "program": "The DFT code and BoltzTraP2 26.3.1", "known_error": "In our tests on 28 metals, its plasma frequencies missed the measured ones by 13% in the median and were mostly too high, most of all in the magnets Fe and FeSn, at 1.7 and 2.6 times the measured."}, "notes": ["BoltzTraP2 interpolated the bands from 10859 irreducible k-points. The sums over the Fermi surface are at 300 K, without spin–orbit coupling. The plasma frequency is Drude's, unscreened. All electrons are taken to have one mean free path λ, which isn't calculated. Correlations that make electrons heavier are left out."], "structure": {"cell": {"a": 10.584, "b": 6.786, "c": 9.2, "beta": 100.39}, "sites": [["Cu", "4a", 0, 0, 0], ["Cu", "4e", 0, 0.1635, 0.25], ["Cu", "8f", 0.1014, 0.4884, 0.2011], ["Cu", "8f", 0.1972, 0.009, 0.8959], ["Ge", "4e", 0, 0.8035, 0.25], ["Ge", "8f", 0.1129, 0.3352, 0.4685], ["Ge", "8f", 0.2121, 0.16, 0.1449]], "relaxed_in": "r²SCAN", "starting_structure": "a guess, made by putting other elements into another crystal's structure, and relaxing or resizing it with learned potentials"}, "values": {"plasma_frequency_eV": 5.86, "rms_fermi_velocity_1e5_m_per_s": 7.63, "resistivity_times_mean_free_path_1e-16_ohm_m2": 11.6, "lowest_plasma_frequency_eV": 5.56, "highest_plasma_frequency_eV": 6.28, "resistivity_times_mean_free_path_along_best_axis_1e-16_ohm_m2": 10.5, "resistivity_times_mean_free_path_along_worst_axis_1e-16_ohm_m2": 12.4}, "ground_state": {"method": "r²SCAN", "program": "dft", "energy_above_hull_meV_per_atom": 107, "magnetic_order": "none"}, "notes_on_the_results": {"notes": ["The plasma frequency is 6.28 eV normal to the ab plane, 5.70 along b and 5.56 along a, with a root mean square of 5.86. On their own k-mesh, these sums have 0.33 states per eV and atom at the Fermi level.", "The resistivity times λ is 10.5 × 10⁻¹⁶ Ω m² at 5° from c, 12.2 at 5° from the normal to the bc plane and 12.4 along b, with a harmonic mean of 11.6."]}, "run_times": {"this_property": ["r²SCAN single point with band energies, 37 runs (22 atoms, 144 k-points): from 27 s (bands at 73 k-points) to 2.4 min (bands at 572 k-points) on 16 vCPUs (AMD EPYC), summing to 58 min.", "BoltzTraP2, band interpolation and Boltzmann transport, 4 runs (22 atoms, 7 bands): from 4 s (73 irreducible k-points) to 12 s (1,397 irreducible k-points) on 4 vCPUs (AMD EPYC), summing to 30 s.", "BoltzTraP2, band interpolation and Boltzmann transport, 2 runs (22 atoms, 7 bands): 45 s (3,961 irreducible k-points) and 5.6 min (10,859 irreducible k-points) on 32 vCPUs (AMD EPYC).", "Together these used 19 vCPU-hours."]}}